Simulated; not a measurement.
{"material": "P4/nmm TmOI(001) on Pmc2₁ InGaN₂(010) [wurtzite (10-10)]", "family": "junctions of semiconductors and insulators", "design": {"substrate": "InGaN2", "film": "TmOI", "fit": 1}, "method": "One abrupt interface between two stoichiometric slabs in vacuum, at 0 K, with the film strained to the substrate. Indices are on the axes of each space group's standard setting. Each crystal was relaxed beforehand in r²SCAN+rVV10 in VASP. The learned potential PET-MAD ranked its faces and endings, and with D3 chose the arrangement, and but for magnetic metals and some other magnets set the film's thinning and inner displacements and each slab's far face, which DFT holds as they are. r²SCAN+rVV10 in our DFT code (PAW, 480 eV, dipole correction) relaxed up to 6 Å on each side of the interface, and the same atoms of each slab alone, for up to three pairs of endings. The values are those of the pair with the highest work of separation less the cost of its two cuts, which is the potential's less what the bare slabs gain in DFT. Band edges are those of the unstrained bulk crystals in HSE06, plus any spin–orbit shift from r²SCAN in VASP, lined up by the atoms' potentials in each slab's middle, and followed to the interface along any field there.", "check_against_measurements": {"summary": "The valence offsets were compared with published measurements on 103 pairs, whatever face was measured, and the conduction offsets on 40, many of them derived from measured gaps. They were 0.91 and 0.93 eV off (root mean square). Half of the valence offsets were within 0.38 eV, but 19 missed by over 1 eV, and the worst by 3.9 eV. Sorted afterwards, those with a face that is said to be made neutral by a partly filled plane, or with a warning of a field, did no better than predicting no change, and those with a gap of over 6 eV were about 1.2 eV off. The work and the dipole are unchecked. About a fifth of the library was added after this comparison: most of its magnets, ordered alloys and semimetals, every crystal of over 24 atoms, and those with Pr, Nd or a noble gas.", "properties": {"valence offset": {"bar": "missed, with a mean error in a change of 0.92 eV, against a bar of 0.35 and 1.76 for predicting no change", "least_change_taken_as_resolved": "0.95 eV"}, "conduction offset": {"bar": "missed, with a mean error in a change of 0.70 eV, against a bar of 0.35 and 1.42 for predicting no change", "least_change_taken_as_resolved": "0.95 eV"}}}, "known_limit": "Where our DFT code holds a lanthanide's 4f shell in the core, it uses pslibrary's PAW files with an added f projector. That projector was set by agreement with VASP, so a repeat in VASP isn't wholly independent.", "warnings": ["Under this face, InGaN₂'s ordered cell has planes with unlike shares of In and Ga, where a random alloy's are alike. So its bare levels and the values belong to this ordering and ending, and needn't be the alloy's.", "The 4f electrons of Tm are held in the core, as for a trivalent atom, by pslibrary's PAW files with an added f projector that was set by agreement with VASP.", "InGaN₂ is a small ordered cell, which stands for a crystal whose mixed atoms are usually disordered. Its gap and band edges may differ from a random one's by a few tenths of an eV.", "Nothing tests how far the two crystals would react in time, or whether this interface could be grown. Other faces, endings or oxygen contents can give very different values."], "substrate": {"formula": "InGaN2", "space_group": "Pmc2_1", "lattice_lengths_A": [3.341, 5.848, 5.45], "face": "(010)", "cells_in_the_ending": 1, "outer_planes_before_relaxing": "InN, GaN at 1.0 Å, GaN at 2.8 Å", "on_the_relaxed_bare_face": "each element's outermost atom lies at a depth of 0.0 Å for N, 0.2 Å for In and 0.8 Å for Ga", "hse06_gap_eV": 1.59, "r2scan_rvv10_gap_without_spin_orbit_coupling_eV": 0.82, "spin_orbit_coupling_included": true, "bare_ionisation_energy_eV": 5.82, "bare_electron_affinity_eV": 4.23}, "film": {"formula": "TmOI", "space_group": "P4/nmm", "lattice_lengths_A": [3.853, 3.853, 9.14], "face": "(001)", "cells_in_the_ending": 1, "outer_planes_before_relaxing": "I, Tm at 1.9 Å, O₂ at 3.0 Å", "on_the_relaxed_bare_face": "each element's outermost atom lies at a depth of 0.0 Å for I, 1.9 Å for Tm and 2.9 Å for O", "note": "The lattice lengths are the unstrained crystal's, and the bare levels the strained film's.", "hse06_gap_eV": 4.01, "r2scan_rvv10_gap_without_spin_orbit_coupling_eV": 3.72, "spin_orbit_coupling_included": true, "bare_ionisation_energy_eV": 6.56, "bare_electron_affinity_eV": 2.55}, "fit": "6 cells of TmOI(001) on 5 of InGaN₂(010), with [110] along [001], in 91.0 Å² and 232 atoms; the film is strained by +2.2% and +0.0% in the plane and −1.0% along its normal", "values": {"valence_offset_eV": -1.4, "conduction_offset_eV": 1.02, "work_of_separation_J_per_m2": 0.33, "shortest_distance_across_A": 3.3, "interface_dipole_eV": -0.66, "alignment": "straddling (type I), with the lower conduction edge in InGaN₂ and the higher valence edge in InGaN₂"}, "standard_errors": {}, "definitions": {"valence_offset_eV": "The film's valence edge less the substrate's.", "conduction_offset_eV": "The film's conduction edge less the substrate's.", "work_of_separation_J_per_m2": "The energy to part the interface into two relaxed slabs, with the film still strained.", "shortest_distance_across_A": "The shortest distance between an atom of the substrate and one of the film.", "interface_dipole_eV": "How far joining raises the film's levels against the substrate's, from where a common vacuum level puts them."}, "search": ["the learned potential PET-MAD, with D3's dispersion, relaxed 32 placings of 2 pairs of endings, and has a work of separation of 0.36 J/m² for this one", "InGaN₂ ends, before relaxing and in one cell of its face, in InN, GaN at 1.0 Å, GaN at 2.8 Å", "TmOI ends, before relaxing and in one cell of its face, in I, Tm at 1.9 Å, O₂ at 3.0 Å", "InGaN₂'s indices are on its ordered cell's axes, and its (010) is the (10-10) face of its parent wurtzite", "the potential has no spin, and was given Y in place of Tm"], "other_endings": ["in the same DFT with InGaN₂ ending in GaN, InN at 1.0 Å, which ranks 0.08 J/m² behind: valence offset −0.45 eV, conduction offset +1.96 eV, dipole −0.46 eV and work of separation 0.30 J/m², with a bare ionisation energy of 6.56 eV for InGaN₂ and I–N nearest across (its joined cell's furthest atom, of Ga, moved 0.38 Å)"], "bonding": "shortest distance across 3.30 Å (I–In, the film's atom first); contacts within 1.17 times their covalent radii and 0.7 Å of both atoms' shortest: none", "structure": {"cell_A": [[0.0, 5.45, 0.0], [-16.706, 0.0, 0.0], [0.0, 0.0, 53.76]], "symbols": "In N Ga N N Ga N In In N Ga N N Ga N In In N Ga N N Ga N In In N Ga N N Ga N In In N Ga N N Ga N In In N Ga N N Ga N In In N Ga N N Ga N In In N Ga N N Ga N In In N Ga N N Ga N In In N Ga N N Ga N In In N Ga N N Ga N In In N Ga N N Ga N In In N Ga N N Ga N In In N Ga N N Ga N In In N Ga N N Ga N In In N Ga N N Ga N In In N Ga N N Ga N In In N Ga N N Ga N In In N Ga N N Ga N In In N Ga N N Ga N In I Tm O O Tm I I Tm O O Tm I I Tm O O Tm I I Tm O O Tm I I Tm O O Tm I I Tm O O Tm I I Tm O O Tm I I Tm O O Tm I I Tm O O Tm I I Tm O O Tm I I Tm O O Tm I I Tm O O Tm I", "substrate_atoms": 160, "positions_from_the_learned_potential_A": [[-13.37, 5.25, 7.35], [-13.36, 3.22, 7.13], [-11.69, 2.71, 7.96], [-11.7, 0.78, 8.17], [-11.69, 3.5, 9.82], [-11.69, 5.43, 9.99], [-13.36, 0.57, 10.84], [-13.36, 2.74, 10.89], [-13.36, 5.45, 12.92], [-13.36, 3.28, 12.99], [-11.69, 2.72, 13.9], [-11.69, 0.77, 14.0], [-11.69, 3.5, 15.68], [-11.69, 5.44, 15.77], [-13.36, 0.55, 16.68], [-13.36, 2.72, 16.75], [-13.36, 5.45, 18.77], [-13.36, 3.28, 18.84], [-11.69, 2.72, 19.75], [-11.69, 0.77, 19.85], [-11.69, 3.5, 21.52], [-11.69, 5.44, 21.62], [-13.36, 0.55, 22.53], [-13.36, 2.72, 22.6], [-13.37, 0.02, 24.63], [-13.38, 3.3, 24.68], [-11.71, 2.72, 25.53], [-11.7, 0.78, 25.67], [-11.72, 3.52, 27.34], [-11.71, 0.01, 27.52], [-13.36, 0.52, 28.38], [-13.36, 2.58, 28.27], [-10.02, 5.25, 7.35], [-10.02, 3.22, 7.13], [-8.35, 2.71, 7.96], [-8.35, 0.78, 8.17], [-8.35, 3.5, 9.82], [-8.35, 5.43, 9.99], [-10.02, 0.57, 10.84], [-10.02, 2.74, 10.89], [-10.02, 5.45, 12.92], [-10.02, 3.28, 12.99], [-8.35, 2.72, 13.9], [-8.35, 0.77, 14.0], [-8.35, 3.5, 15.68], [-8.35, 5.44, 15.77], [-10.02, 0.55, 16.68], [-10.02, 2.72, 16.75], [-10.02, 5.45, 18.77], [-10.02, 3.28, 18.84], [-8.35, 2.72, 19.75], [-8.35, 0.77, 19.85], [-8.35, 3.5, 21.52], [-8.35, 5.44, 21.62], [-10.02, 0.55, 22.53], [-10.02, 2.72, 22.6], [-10.02, 0.01, 24.63], [-10.02, 3.29, 24.68], [-8.34, 2.71, 25.55], [-8.35, 0.78, 25.69], [-8.34, 3.51, 27.37], [-8.34, 0.01, 27.54], [-10.04, 0.52, 28.32], [-10.04, 2.55, 28.14], [-6.68, 5.25, 7.35], [-6.68, 3.22, 7.13], [-5.01, 2.71, 7.96], [-5.01, 0.78, 8.17], [-5.01, 3.5, 9.82], [-5.01, 5.43, 9.99], [-6.68, 0.57, 10.84], [-6.68, 2.74, 10.89], [-6.68, 5.45, 12.92], [-6.68, 3.28, 12.99], [-5.01, 2.72, 13.9], [-5.01, 0.77, 14.0], [-5.01, 3.5, 15.68], [-5.01, 5.44, 15.77], [-6.68, 0.55, 16.68], [-6.68, 2.72, 16.75], [-6.68, 5.45, 18.77], [-6.68, 3.28, 18.84], [-5.01, 2.72, 19.75], [-5.01, 0.77, 19.85], [-5.01, 3.5, 21.52], [-5.01, 5.44, 21.62], [-6.68, 0.55, 22.53], [-6.68, 2.72, 22.6], [-6.68, 0.02, 24.63], [-6.68, 3.3, 24.68], [-5.02, 2.71, 25.55], [-5.02, 0.78, 25.69], [-5.03, 3.51, 27.37], [-5.03, 0.01, 27.54], [-6.68, 0.52, 28.4], [-6.68, 2.58, 28.3], [-3.34, 5.25, 7.35], [-3.34, 3.22, 7.13], [-1.67, 2.71, 7.96], [-1.67, 0.78, 8.17], [-1.67, 3.5, 9.82], [-1.67, 5.43, 9.99], [-3.34, 0.57, 10.84], [-3.34, 2.74, 10.89], [-3.34, 5.45, 12.92], [-3.34, 3.28, 12.99], [-1.67, 2.72, 13.9], [-1.67, 0.77, 14.0], [-1.67, 3.5, 15.68], [-1.67, 5.44, 15.77], [-3.34, 0.55, 16.68], [-3.34, 2.72, 16.75], [-3.34, 5.45, 18.77], [-3.34, 3.28, 18.84], [-1.67, 2.72, 19.75], [-1.67, 0.77, 19.85], [-1.67, 3.5, 21.52], [-1.67, 5.44, 21.62], [-3.34, 0.55, 22.53], [-3.34, 2.72, 22.6], [-3.35, 0.01, 24.63], [-3.34, 3.29, 24.68], [-1.66, 2.72, 25.53], [-1.67, 0.79, 25.67], [-1.65, 3.52, 27.34], [-1.65, 0.01, 27.52], [-3.33, 0.52, 28.32], [-3.33, 2.56, 28.14], [-0.0, 5.25, 7.35], [-16.7, 3.22, 7.13], [-15.03, 2.71, 7.96], [-15.04, 0.78, 8.17], [-15.04, 3.5, 9.82], [-15.03, 5.43, 9.99], [-16.71, 0.57, 10.84], [-16.71, 2.74, 10.89], [0.0, 5.45, 12.92], [0.0, 3.28, 12.99], [-15.04, 2.72, 13.9], [-15.04, 0.77, 14.0], [-15.04, 3.5, 15.68], [-15.04, 5.44, 15.77], [0.0, 0.55, 16.68], [0.0, 2.72, 16.75], [0.0, 5.45, 18.77], [0.0, 3.28, 18.84], [-15.04, 2.72, 19.75], [-15.04, 0.77, 19.85], [-15.04, 3.5, 21.52], [-15.04, 5.44, 21.62], [0.0, 0.55, 22.53], [0.0, 2.72, 22.6], [-16.7, 0.02, 24.63], [-16.69, 3.29, 24.68], [-15.03, 2.71, 25.57], [-15.04, 0.78, 25.7], [-15.04, 3.51, 27.39], [-15.04, 0.01, 27.56], [-0.01, 0.52, 28.38], [-0.01, 2.58, 28.27], [-1.12, 0.63, 46.63], [-15.04, 0.63, 44.72], [-16.43, 4.72, 43.62], [-16.43, 2.0, 43.62], [-1.12, 0.64, 42.53], [-15.04, 0.64, 40.64], [-1.12, 0.64, 37.44], [-15.04, 0.64, 35.53], [-16.44, 4.72, 34.43], [-16.44, 2.01, 34.43], [-1.12, 0.65, 33.35], [-15.04, 0.63, 31.47], [-6.69, 0.63, 46.63], [-3.9, 0.63, 44.72], [-5.3, 4.72, 43.62], [-5.3, 2.0, 43.62], [-6.69, 0.64, 42.53], [-3.91, 0.64, 40.64], [-6.69, 0.64, 37.44], [-3.9, 0.64, 35.54], [-5.3, 4.72, 34.46], [-5.3, 2.01, 34.47], [-6.69, 0.65, 33.38], [-3.93, 0.63, 31.52], [-3.9, 3.36, 46.63], [-1.12, 3.36, 44.72], [-2.51, 2.0, 43.62], [-2.51, 4.72, 43.62], [-3.9, 3.36, 42.53], [-1.12, 3.36, 40.64], [-3.9, 3.36, 37.44], [-1.12, 3.37, 35.55], [-2.5, 2.01, 34.44], [-2.5, 4.72, 34.44], [-3.91, 3.36, 33.38], [-1.11, 3.34, 31.31], [-12.26, 0.63, 46.63], [-9.47, 0.63, 44.72], [-10.86, 4.72, 43.62], [-10.86, 2.0, 43.62], [-12.26, 0.64, 42.53], [-9.47, 0.64, 40.64], [-12.26, 0.64, 37.44], [-9.48, 0.64, 35.54], [-10.87, 4.72, 34.43], [-10.87, 2.01, 34.44], [-12.26, 0.65, 33.35], [-9.43, 0.63, 31.52], [-9.47, 3.36, 46.63], [-6.69, 3.36, 44.72], [-8.08, 2.0, 43.62], [-8.08, 4.72, 43.62], [-9.47, 3.36, 42.53], [-6.69, 3.36, 40.64], [-9.47, 3.36, 37.44], [-6.69, 3.37, 35.58], [-8.07, 2.01, 34.47], [-8.07, 4.72, 34.46], [-9.46, 3.36, 33.38], [-6.68, 3.36, 31.41], [-15.04, 3.36, 46.63], [-12.26, 3.36, 44.72], [-13.65, 2.0, 43.62], [-13.65, 4.72, 43.62], [-15.04, 3.36, 42.53], [-12.26, 3.36, 40.64], [-15.04, 3.36, 37.44], [-12.26, 3.37, 35.55], [-13.64, 2.01, 34.43], [-13.64, 4.72, 34.43], [-15.04, 3.36, 33.35], [-12.26, 3.34, 31.31]], "relaxed_positions_A": [[-13.37, 5.25, 7.35], [-13.36, 3.22, 7.13], [-11.69, 2.71, 7.96], [-11.7, 0.78, 8.17], [-11.69, 3.5, 9.82], [-11.69, 5.43, 9.99], [-13.36, 0.57, 10.84], [-13.36, 2.74, 10.89], [-13.36, 5.45, 12.92], [-13.36, 3.28, 12.99], [-11.69, 2.72, 13.9], [-11.69, 0.77, 14.0], [-11.69, 3.5, 15.68], [-11.69, 5.44, 15.77], [-13.36, 0.55, 16.68], [-13.36, 2.72, 16.75], [-13.36, 5.45, 18.77], [-13.36, 3.28, 18.84], [-11.69, 2.72, 19.75], [-11.69, 0.77, 19.85], [-11.69, 3.5, 21.52], [-11.69, 5.44, 21.62], [-13.36, 0.55, 22.53], [-13.36, 2.72, 22.6], [-13.37, 0.01, 24.63], [-13.37, 3.29, 24.68], [-11.7, 2.71, 25.54], [-11.7, 0.78, 25.68], [-11.71, 3.51, 27.34], [-11.71, 0.0, 27.53], [-13.36, 0.51, 28.39], [-13.36, 2.57, 28.25], [-10.02, 5.25, 7.35], [-10.02, 3.22, 7.13], [-8.35, 2.71, 7.96], [-8.35, 0.78, 8.17], [-8.35, 3.5, 9.82], [-8.35, 5.43, 9.99], [-10.02, 0.57, 10.84], [-10.02, 2.74, 10.89], [-10.02, 5.45, 12.92], [-10.02, 3.28, 12.99], [-8.35, 2.72, 13.9], [-8.35, 0.77, 14.0], [-8.35, 3.5, 15.68], [-8.35, 5.44, 15.77], [-10.02, 0.55, 16.68], [-10.02, 2.72, 16.75], [-10.02, 5.45, 18.77], [-10.02, 3.28, 18.84], [-8.35, 2.72, 19.75], [-8.35, 0.77, 19.85], [-8.35, 3.5, 21.52], [-8.35, 5.44, 21.62], [-10.02, 0.55, 22.53], [-10.02, 2.72, 22.6], [-10.02, 0.01, 24.64], [-10.02, 3.29, 24.69], [-8.35, 2.71, 25.56], [-8.35, 0.78, 25.7], [-8.34, 3.51, 27.37], [-8.34, 0.0, 27.55], [-10.03, 0.51, 28.34], [-10.03, 2.56, 28.18], [-6.68, 5.25, 7.35], [-6.68, 3.22, 7.13], [-5.01, 2.71, 7.96], [-5.01, 0.78, 8.17], [-5.01, 3.5, 9.82], [-5.01, 5.43, 9.99], [-6.68, 0.57, 10.84], [-6.68, 2.74, 10.89], [-6.68, 5.45, 12.92], [-6.68, 3.28, 12.99], [-5.01, 2.72, 13.9], [-5.01, 0.77, 14.0], [-5.01, 3.5, 15.68], [-5.01, 5.44, 15.77], [-6.68, 0.55, 16.68], [-6.68, 2.72, 16.75], [-6.68, 5.45, 18.77], [-6.68, 3.28, 18.84], [-5.01, 2.72, 19.75], [-5.01, 0.77, 19.85], [-5.01, 3.5, 21.52], [-5.01, 5.44, 21.62], [-6.68, 0.55, 22.53], [-6.68, 2.72, 22.6], [-6.68, 0.01, 24.63], [-6.68, 3.29, 24.68], [-5.02, 2.71, 25.56], [-5.02, 0.78, 25.7], [-5.02, 3.51, 27.37], [-5.02, 0.0, 27.55], [-6.68, 0.51, 28.41], [-6.68, 2.57, 28.28], [-3.34, 5.25, 7.35], [-3.34, 3.22, 7.13], [-1.67, 2.71, 7.96], [-1.67, 0.78, 8.17], [-1.67, 3.5, 9.82], [-1.67, 5.43, 9.99], [-3.34, 0.57, 10.84], [-3.34, 2.74, 10.89], [-3.34, 5.45, 12.92], [-3.34, 3.28, 12.99], [-1.67, 2.72, 13.9], [-1.67, 0.77, 14.0], [-1.67, 3.5, 15.68], [-1.67, 5.44, 15.77], [-3.34, 0.55, 16.68], [-3.34, 2.72, 16.75], [-3.34, 5.45, 18.77], [-3.34, 3.28, 18.84], [-1.67, 2.72, 19.75], [-1.67, 0.77, 19.85], [-1.67, 3.5, 21.52], [-1.67, 5.44, 21.62], [-3.34, 0.55, 22.53], [-3.34, 2.72, 22.6], [-3.34, 0.01, 24.64], [-3.35, 3.29, 24.69], [-1.66, 2.71, 25.54], [-1.67, 0.78, 25.68], [-1.66, 3.51, 27.35], [-1.66, 0.0, 27.53], [-3.33, 0.51, 28.34], [-3.33, 2.56, 28.18], [-0.0, 5.25, 7.35], [-16.7, 3.22, 7.13], [-15.03, 2.71, 7.96], [-15.04, 0.78, 8.17], [-15.04, 3.5, 9.82], [-15.03, 5.43, 9.99], [-16.71, 0.57, 10.84], [-16.71, 2.74, 10.89], [0.0, 5.45, 12.92], [0.0, 3.28, 12.99], [-15.04, 2.72, 13.9], [-15.04, 0.77, 14.0], [-15.04, 3.5, 15.68], [-15.04, 5.44, 15.77], [0.0, 0.55, 16.68], [0.0, 2.72, 16.75], [0.0, 5.45, 18.77], [0.0, 3.28, 18.84], [-15.04, 2.72, 19.75], [-15.04, 0.77, 19.85], [-15.04, 3.5, 21.52], [-15.04, 5.44, 21.62], [0.0, 0.55, 22.53], [0.0, 2.72, 22.6], [-16.7, 0.01, 24.63], [-16.7, 3.29, 24.68], [-15.04, 2.71, 25.57], [-15.04, 0.78, 25.71], [-15.04, 3.51, 27.39], [-15.04, 0.01, 27.56], [-0.01, 0.51, 28.39], [-0.01, 2.57, 28.25], [-1.12, 0.64, 46.54], [-15.04, 0.64, 44.63], [-16.43, 4.73, 43.53], [-16.43, 2.0, 43.53], [-1.12, 0.64, 42.44], [-15.04, 0.64, 40.55], [-1.12, 0.64, 37.35], [-15.04, 0.64, 35.46], [-16.44, 4.72, 34.43], [-16.44, 2.01, 34.43], [-1.12, 0.64, 33.39], [-15.04, 0.63, 31.55], [-6.69, 0.64, 46.54], [-3.9, 0.64, 44.63], [-5.3, 4.73, 43.53], [-5.3, 2.0, 43.53], [-6.69, 0.64, 42.44], [-3.9, 0.64, 40.55], [-6.69, 0.64, 37.35], [-3.9, 0.64, 35.47], [-5.3, 4.72, 34.45], [-5.3, 2.01, 34.46], [-6.69, 0.65, 33.41], [-3.94, 0.64, 31.59], [-3.9, 3.36, 46.54], [-1.12, 3.36, 44.63], [-2.51, 2.0, 43.53], [-2.51, 4.73, 43.53], [-3.9, 3.37, 42.44], [-1.12, 3.36, 40.55], [-3.9, 3.36, 37.35], [-1.11, 3.37, 35.48], [-2.5, 2.01, 34.44], [-2.5, 4.72, 34.43], [-3.91, 3.36, 33.42], [-1.12, 3.36, 31.43], [-12.26, 0.64, 46.54], [-9.47, 0.64, 44.63], [-10.86, 4.73, 43.53], [-10.86, 2.0, 43.53], [-12.26, 0.64, 42.44], [-9.47, 0.64, 40.55], [-12.25, 0.64, 37.35], [-9.48, 0.64, 35.47], [-10.87, 4.72, 34.43], [-10.87, 2.01, 34.44], [-12.26, 0.64, 33.39], [-9.43, 0.64, 31.59], [-9.47, 3.36, 46.54], [-6.69, 3.36, 44.63], [-8.08, 2.0, 43.53], [-8.08, 4.73, 43.53], [-9.47, 3.37, 42.44], [-6.69, 3.36, 40.55], [-9.47, 3.36, 37.35], [-6.69, 3.37, 35.51], [-8.07, 2.01, 34.46], [-8.07, 4.72, 34.45], [-9.46, 3.36, 33.42], [-6.68, 3.37, 31.48], [-15.04, 3.36, 46.54], [-12.26, 3.36, 44.63], [-13.65, 2.0, 43.53], [-13.65, 4.73, 43.53], [-15.04, 3.37, 42.44], [-12.26, 3.36, 40.55], [-15.04, 3.36, 37.35], [-12.26, 3.37, 35.48], [-13.64, 2.01, 34.43], [-13.64, 4.72, 34.43], [-15.04, 3.36, 33.39], [-12.25, 3.36, 31.43]], "largest_force_eV_per_A": 0.035}, "notes_on_the_results": {"warnings": ["In the slab of TmOI, the elements' potentials have shifted from the bulk's by amounts that differ by 0.40 eV, and their mean places its edges."]}, "run_times": ["structure search with the learned potential PET-MAD and D3 (232 atoms): 397 s on 16 vCPUs (AMD EPYC).", "r²SCAN+rVV10 potentials and edges of a bulk crystal in our DFT code, 2 runs (6 to 8 atoms): 4 to 6 s each on 16 vCPUs (AMD EPYC).", "HSE06 band edges of a bulk crystal in our DFT code (8 atoms): 22 s on 16 vCPUs (AMD EPYC).", "HSE06 band edges of a bulk crystal in our DFT code (6 atoms): 29 s on 16 vCPUs (AMD EPYC).", "r²SCAN+rVV10 relaxation of a slab in our DFT code, 5 runs (72 to 232 atoms): 237 to 2,328 s each on 16 vCPUs (AMD EPYC, Intel Xeon).", "r²SCAN+rVV10 single point of a slab in our DFT code, 5 runs (72 to 232 atoms): 43 to 1,135 s each on 16 vCPUs (Intel Xeon)."]}